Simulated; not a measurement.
{"material": "P6₃mc MgTe(10-10) on P4₂/mnm TiO₂(100)", "family": "junctions of semiconductors and insulators", "design": {"substrate": "TiO2", "film": "MgTe", "fit": 1}, "method": "One abrupt interface between two stoichiometric slabs in vacuum, at 0 K, with the film strained to the substrate. Indices are on the axes of each space group's standard setting. Each crystal was relaxed beforehand in r²SCAN+rVV10 in VASP. The learned potential PET-MAD ranked its faces and endings, and with D3 chose the arrangement, and but for magnetic metals and some other magnets set the film's thinning and inner displacements and each slab's far face, which DFT holds as they are. r²SCAN+rVV10 in our DFT code (PAW, 480 eV, dipole correction) relaxed up to 6 Å on each side of the interface, and the same atoms of each slab alone, for up to three pairs of endings. The values are those of the pair with the highest work of separation less the cost of its two cuts, which is the potential's less what the bare slabs gain in DFT. Band edges are those of the unstrained bulk crystals in HSE06, plus any spin–orbit shift from r²SCAN in VASP, lined up by the atoms' potentials in each slab's middle, and followed to the interface along any field there.", "check_against_measurements": {"summary": "The valence offsets were compared with published measurements on 103 pairs, whatever face was measured, and the conduction offsets on 40, many of them derived from measured gaps. They were 0.91 and 0.93 eV off (root mean square). Half of the valence offsets were within 0.38 eV, but 19 missed by over 1 eV, and the worst by 3.9 eV. Sorted afterwards, those with a face that is said to be made neutral by a partly filled plane, or with a warning of a field, did no better than predicting no change, and those with a gap of over 6 eV were about 1.2 eV off. The work and the dipole are unchecked. About a fifth of the library was added after this comparison: most of its magnets, ordered alloys and semimetals, every crystal of over 24 atoms, and those with Pr, Nd or a noble gas.", "properties": {"valence offset": {"bar": "missed, with a mean error in a change of 0.92 eV, against a bar of 0.35 and 1.76 for predicting no change", "least_change_taken_as_resolved": "0.95 eV"}, "conduction offset": {"bar": "missed, with a mean error in a change of 0.70 eV, against a bar of 0.35 and 1.42 for predicting no change", "least_change_taken_as_resolved": "0.95 eV"}}}, "warnings": ["Nothing tests how far the two crystals would react in time, or whether this interface could be grown. Other faces, endings or oxygen contents can give very different values."], "substrate": {"formula": "TiO2", "space_group": "P4_2/mnm", "lattice_lengths_A": [4.587, 4.587, 2.957], "face": "(100)", "cells_in_the_ending": 1, "outer_planes_before_relaxing": "O, Ti at 0.9 Å, O at 1.8 Å, O at 2.3 Å", "on_the_relaxed_bare_face": "each element's outermost atom lies at a depth of 0.0 Å for O and 1.0 Å for Ti", "hse06_gap_eV": 3.37, "r2scan_rvv10_gap_without_spin_orbit_coupling_eV": 2.21, "spin_orbit_coupling_included": false, "bare_ionisation_energy_eV": 8.38, "bare_electron_affinity_eV": 5.0}, "film": {"formula": "MgTe", "space_group": "P6_3mc", "lattice_lengths_A": [4.554, 4.554, 7.436], "face": "(10-10)", "cells_in_the_ending": 1, "outer_planes_before_relaxing": "MgTe, MgTe at 1.3 Å", "on_the_relaxed_bare_face": "each element's outermost atom lies at a depth of 0.0 Å for Te and 0.9 Å for Mg", "note": "The lattice lengths are the unstrained crystal's, and the bare levels the strained film's.", "hse06_gap_eV": 3.11, "r2scan_rvv10_gap_without_spin_orbit_coupling_eV": 3.15, "spin_orbit_coupling_included": true, "bare_ionisation_energy_eV": 6.26, "bare_electron_affinity_eV": 3.14}, "fit": "2 cells of MgTe(10-10) on 5 of TiO₂(100), with [1-210] along [010], in 67.8 Å² and 160 atoms; the film is strained by +0.7% and −0.6% in the plane and −0.2% along its normal", "values": {"valence_offset_eV": 2.37, "conduction_offset_eV": 2.1, "work_of_separation_J_per_m2": 0.49, "shortest_distance_across_A": 1.99, "interface_dipole_eV": 0.24, "alignment": "staggered (type II), with the lower conduction edge in TiO₂ and the higher valence edge in MgTe"}, "standard_errors": {}, "definitions": {"valence_offset_eV": "The film's valence edge less the substrate's.", "conduction_offset_eV": "The film's conduction edge less the substrate's.", "work_of_separation_J_per_m2": "The energy to part the interface into two relaxed slabs, with the film still strained.", "shortest_distance_across_A": "The shortest distance between an atom of the substrate and one of the film.", "interface_dipole_eV": "How far joining raises the film's levels against the substrate's, from where a common vacuum level puts them."}, "search": ["the learned potential PET-MAD, with D3's dispersion, relaxed 32 placings, and has a work of separation of 0.67 J/m² for this one", "TiO₂ ends, before relaxing and in one cell of its face, in O, Ti at 0.9 Å, O at 1.8 Å, O at 2.3 Å", "MgTe ends, before relaxing and in one cell of its face, in MgTe, MgTe at 1.3 Å"], "other_endings": [], "bonding": "shortest distance across 1.99 Å (Mg–O, the film's atom first); contacts within 1.17 times their covalent radii and 0.7 Å of both atoms' shortest: Mg–O 4.4 per nm² at 1.99–2.15 Å, Te–Ti 4.4 per nm² at 2.85–3.46 Å", "structure": {"cell_A": [[0.0, 4.587, 0.0], [-14.787, 0.0, 0.0], [0.0, 0.0, 50.4]], "symbols": "O Ti O O Ti O O Ti O O Ti O O Ti O O Ti O O Ti O O Ti O O Ti O O Ti O O Ti O O Ti O O Ti O O Ti O O Ti O O Ti O O Ti O O Ti O O Ti O O Ti O O Ti O O Ti O O Ti O O Ti O O Ti O O Ti O O Ti O O Ti O O Ti O O Ti O O Ti O O Ti O O Ti O O Ti O O Ti O O Ti O O Ti O O Ti O O Ti O O Ti O Mg Te Mg Te Mg Te Mg Te Mg Te Mg Te Mg Te Mg Te Mg Te Mg Te Mg Te Mg Te Mg Te Mg Te Mg Te Mg Te Mg Te Mg Te Mg Te Mg Te", "substrate_atoms": 120, "positions_from_the_learned_potential_A": [[-11.83, 1.71, 6.67], [-10.35, 2.21, 7.65], [-11.83, 3.41, 8.43], [-10.35, 1.0, 9.02], [-11.84, 4.55, 9.89], [-10.35, 3.74, 10.79], [-11.83, 1.45, 11.3], [-10.35, 2.29, 12.2], [-11.83, 3.19, 13.1], [-10.35, 0.9, 13.6], [-11.83, 0.0, 14.5], [-10.35, 3.69, 15.4], [-11.83, 1.4, 15.89], [-10.35, 2.29, 16.79], [-11.83, 3.19, 17.69], [-10.35, 0.9, 18.19], [-11.83, 0.0, 19.09], [-10.34, 3.73, 20.04], [-11.77, 1.44, 20.52], [-10.33, 2.33, 21.45], [-11.86, 3.27, 22.3], [-10.35, 1.08, 22.97], [-11.79, 4.53, 23.59], [-10.42, 3.8, 24.58], [-8.87, 1.71, 6.67], [-7.4, 2.21, 7.65], [-8.87, 3.41, 8.43], [-7.39, 1.0, 9.02], [-8.88, 4.55, 9.89], [-7.39, 3.74, 10.79], [-8.87, 1.45, 11.3], [-7.39, 2.29, 12.2], [-8.87, 3.19, 13.1], [-7.39, 0.9, 13.6], [-8.87, 0.0, 14.5], [-7.39, 3.69, 15.4], [-8.87, 1.4, 15.89], [-7.39, 2.29, 16.79], [-8.87, 3.19, 17.69], [-7.39, 0.9, 18.19], [-8.87, 0.0, 19.09], [-7.4, 3.72, 20.01], [-8.89, 1.44, 20.55], [-7.44, 2.3, 21.38], [-8.85, 3.29, 22.35], [-7.42, 1.1, 22.9], [-8.87, 4.51, 23.86], [-7.18, 3.91, 24.6], [-5.92, 1.71, 6.67], [-4.44, 2.21, 7.65], [-5.91, 3.41, 8.43], [-4.44, 1.0, 9.02], [-5.92, 4.55, 9.89], [-4.44, 3.74, 10.79], [-5.91, 1.45, 11.3], [-4.44, 2.29, 12.2], [-5.91, 3.19, 13.1], [-4.44, 0.9, 13.6], [-5.91, 0.0, 14.5], [-4.44, 3.69, 15.4], [-5.91, 1.4, 15.89], [-4.44, 2.29, 16.79], [-5.91, 3.19, 17.69], [-4.44, 0.9, 18.19], [-5.91, 0.0, 19.09], [-4.43, 3.73, 19.99], [-5.94, 1.4, 20.53], [-4.42, 2.25, 21.32], [-5.89, 3.26, 22.21], [-4.38, 1.06, 22.76], [-5.92, 0.03, 23.37], [-4.57, 4.28, 24.75], [-2.96, 1.71, 6.67], [-1.48, 2.21, 7.65], [-2.95, 3.41, 8.43], [-1.48, 1.0, 9.02], [-2.97, 4.55, 9.89], [-1.48, 3.74, 10.79], [-2.96, 1.45, 11.3], [-1.48, 2.29, 12.2], [-2.96, 3.19, 13.1], [-1.48, 0.9, 13.6], [-2.96, 0.0, 14.5], [-1.48, 3.69, 15.4], [-2.96, 1.4, 15.89], [-1.48, 2.29, 16.79], [-2.96, 3.19, 17.69], [-1.48, 0.9, 18.19], [-2.96, 0.0, 19.09], [-1.49, 3.74, 20.03], [-2.91, 1.45, 20.51], [-1.5, 2.35, 21.43], [-3.02, 3.3, 22.3], [-1.5, 1.09, 22.95], [-2.95, 4.51, 23.75], [-1.46, 3.65, 24.39], [-0.0, 1.71, 6.67], [-13.31, 2.21, 7.65], [-14.78, 3.41, 8.43], [-13.31, 1.0, 9.02], [-0.01, 4.55, 9.89], [-13.31, 3.74, 10.79], [-14.79, 1.45, 11.3], [-13.31, 2.29, 12.2], [0.0, 3.19, 13.1], [-13.31, 0.9, 13.6], [0.0, 0.0, 14.5], [-13.31, 3.69, 15.4], [0.0, 1.4, 15.89], [-13.31, 2.29, 16.79], [0.0, 3.19, 17.69], [-13.31, 0.9, 18.19], [0.0, 0.0, 19.09], [-13.3, 3.74, 20.0], [-0.06, 1.44, 20.51], [-13.31, 2.21, 21.32], [-14.74, 3.28, 22.25], [-13.31, 1.04, 22.74], [-0.06, 4.52, 23.58], [-13.33, 4.34, 24.77], [-10.34, 2.97, 42.85], [-5.45, 2.97, 43.73], [-6.11, 0.68, 42.31], [-8.97, 0.68, 42.17], [-9.86, 0.69, 39.51], [-5.25, 0.69, 39.6], [-6.13, 2.99, 38.27], [-8.91, 2.98, 38.27], [-9.82, 2.98, 35.63], [-5.22, 2.98, 35.63], [-6.13, 0.69, 34.33], [-8.91, 0.69, 34.33], [-9.82, 0.69, 31.7], [-5.22, 0.69, 31.7], [-6.16, 2.97, 30.32], [-8.95, 3.01, 30.38], [-9.82, 3.33, 27.64], [-5.14, 2.35, 27.83], [-6.03, 4.37, 26.26], [-8.67, 1.06, 26.6], [-2.95, 2.97, 42.85], [-12.85, 2.97, 43.73], [-13.51, 0.68, 42.31], [-1.58, 0.68, 42.17], [-2.47, 0.69, 39.51], [-12.64, 0.69, 39.6], [-13.52, 2.99, 38.27], [-1.52, 2.98, 38.27], [-2.43, 2.98, 35.63], [-12.61, 2.98, 35.63], [-13.52, 0.69, 34.33], [-1.52, 0.69, 34.33], [-2.43, 0.69, 31.7], [-12.61, 0.69, 31.7], [-13.5, 2.97, 30.38], [-1.49, 3.01, 30.49], [-2.49, 3.25, 27.86], [-12.56, 2.7, 27.81], [-13.68, 0.34, 26.63], [-1.59, 0.98, 26.61]], "relaxed_positions_A": [[-11.83, 1.71, 6.67], [-10.35, 2.21, 7.65], [-11.83, 3.41, 8.43], [-10.35, 1.0, 9.02], [-11.84, 4.55, 9.89], [-10.35, 3.74, 10.79], [-11.83, 1.45, 11.3], [-10.35, 2.29, 12.2], [-11.83, 3.19, 13.1], [-10.35, 0.9, 13.6], [-11.83, 0.0, 14.5], [-10.35, 3.69, 15.4], [-11.83, 1.4, 15.89], [-10.35, 2.29, 16.79], [-11.83, 3.19, 17.69], [-10.35, 0.9, 18.19], [-11.83, 0.0, 19.09], [-10.34, 3.71, 20.0], [-11.77, 1.41, 20.5], [-10.31, 2.33, 21.47], [-11.86, 3.26, 22.26], [-10.34, 1.07, 22.96], [-11.8, 4.52, 23.58], [-10.42, 3.75, 24.52], [-8.87, 1.71, 6.67], [-7.4, 2.21, 7.65], [-8.87, 3.41, 8.43], [-7.39, 1.0, 9.02], [-8.88, 4.55, 9.89], [-7.39, 3.74, 10.79], [-8.87, 1.45, 11.3], [-7.39, 2.29, 12.2], [-8.87, 3.19, 13.1], [-7.39, 0.9, 13.6], [-8.87, 0.0, 14.5], [-7.39, 3.69, 15.4], [-8.87, 1.4, 15.89], [-7.39, 2.29, 16.79], [-8.87, 3.19, 17.69], [-7.39, 0.9, 18.19], [-8.87, 0.0, 19.09], [-7.4, 3.7, 19.97], [-8.89, 1.41, 20.53], [-7.45, 2.29, 21.39], [-8.85, 3.27, 22.3], [-7.41, 1.08, 22.88], [-8.88, 4.55, 23.92], [-7.18, 3.91, 24.59], [-5.92, 1.71, 6.67], [-4.44, 2.21, 7.65], [-5.91, 3.41, 8.43], [-4.44, 1.0, 9.02], [-5.92, 4.55, 9.89], [-4.44, 3.74, 10.79], [-5.91, 1.45, 11.3], [-4.44, 2.29, 12.2], [-5.91, 3.19, 13.1], [-4.44, 0.9, 13.6], [-5.91, 0.0, 14.5], [-4.44, 3.69, 15.4], [-5.91, 1.4, 15.89], [-4.44, 2.29, 16.79], [-5.91, 3.19, 17.69], [-4.44, 0.9, 18.19], [-5.91, 0.0, 19.09], [-4.43, 3.7, 19.95], [-5.93, 1.38, 20.51], [-4.4, 2.25, 21.33], [-5.89, 3.26, 22.2], [-4.37, 1.04, 22.77], [-5.91, 0.01, 23.38], [-4.56, 4.25, 24.75], [-2.96, 1.71, 6.67], [-1.48, 2.21, 7.65], [-2.95, 3.41, 8.43], [-1.48, 1.0, 9.02], [-2.97, 4.55, 9.89], [-1.48, 3.74, 10.79], [-2.96, 1.45, 11.3], [-1.48, 2.29, 12.2], [-2.96, 3.19, 13.1], [-1.48, 0.9, 13.6], [-2.96, 0.0, 14.5], [-1.48, 3.69, 15.4], [-2.96, 1.4, 15.89], [-1.48, 2.29, 16.79], [-2.96, 3.19, 17.69], [-1.48, 0.9, 18.19], [-2.96, 0.0, 19.09], [-1.48, 3.72, 19.99], [-2.91, 1.43, 20.49], [-1.51, 2.36, 21.46], [-3.01, 3.29, 22.26], [-1.49, 1.06, 22.91], [-2.94, 4.55, 23.82], [-1.46, 3.57, 24.3], [-0.0, 1.71, 6.67], [-13.31, 2.21, 7.65], [-14.78, 3.41, 8.43], [-13.31, 1.0, 9.02], [-0.01, 4.55, 9.89], [-13.31, 3.74, 10.79], [-14.79, 1.45, 11.3], [-13.31, 2.29, 12.2], [0.0, 3.19, 13.1], [-13.31, 0.9, 13.6], [0.0, 0.0, 14.5], [-13.31, 3.69, 15.4], [0.0, 1.4, 15.89], [-13.31, 2.29, 16.79], [0.0, 3.19, 17.69], [-13.31, 0.9, 18.19], [0.0, 0.0, 19.09], [-13.3, 3.72, 19.96], [-0.05, 1.41, 20.49], [-13.32, 2.18, 21.31], [-14.73, 3.28, 22.21], [-13.31, 1.02, 22.73], [-0.07, 4.5, 23.58], [-13.33, 4.29, 24.75], [-10.37, 2.93, 42.87], [-5.49, 2.93, 43.74], [-6.14, 0.63, 42.33], [-9.0, 0.64, 42.18], [-9.89, 0.65, 39.52], [-5.28, 0.65, 39.61], [-6.16, 2.94, 38.28], [-8.94, 2.94, 38.28], [-9.86, 2.94, 35.65], [-5.25, 2.94, 35.64], [-6.16, 0.65, 34.34], [-8.94, 0.65, 34.34], [-9.86, 0.65, 31.71], [-5.25, 0.65, 31.71], [-6.16, 2.93, 30.36], [-8.96, 2.97, 30.37], [-9.87, 3.29, 27.72], [-5.18, 2.31, 27.8], [-6.05, 4.4, 26.29], [-8.75, 1.02, 26.57], [-2.98, 2.93, 42.87], [-12.88, 2.93, 43.74], [-13.54, 0.63, 42.33], [-1.61, 0.64, 42.18], [-2.5, 0.65, 39.52], [-12.68, 0.65, 39.61], [-13.55, 2.94, 38.28], [-1.55, 2.94, 38.28], [-2.46, 2.94, 35.65], [-12.64, 2.94, 35.64], [-13.55, 0.65, 34.34], [-1.55, 0.65, 34.34], [-2.46, 0.65, 31.71], [-12.64, 0.65, 31.71], [-13.54, 2.94, 30.42], [-1.54, 2.97, 30.41], [-2.55, 3.26, 27.82], [-12.61, 2.64, 27.79], [-13.7, 0.29, 26.62], [-1.66, 1.01, 26.46]], "largest_force_eV_per_A": 0.069}, "run_times": ["structure search with the learned potential PET-MAD and D3 (160 atoms): 273 s on 16 vCPUs (AMD EPYC).", "r²SCAN+rVV10 potentials and edges of a bulk crystal in our DFT code, 2 runs (4 to 6 atoms): 4 to 13 s each on 16 vCPUs (AMD EPYC).", "HSE06 band edges of a bulk crystal in our DFT code, 2 runs (4 to 6 atoms): 6 to 11 s each on 16 vCPUs (AMD EPYC).", "r²SCAN+rVV10 relaxation of a slab in our DFT code, 3 runs (40 to 160 atoms): 26 to 501 s each on 16 vCPUs (Intel Xeon).", "r²SCAN+rVV10 single point of a slab in our DFT code, 3 runs (40 to 160 atoms): 35 to 248 s each on 16 vCPUs (Intel Xeon)."]}